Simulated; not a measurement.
{"material": "amorphous Si₈₅Ta₁₅ oxynitride with 29% N", "family": "silicate, aluminate and oxynitride glasses", "design": {"Al": 0, "Mg": 0, "Sr": 0, "La": 0, "Y": 0, "Sc": 0, "Ta": 15, "Ti": 0, "nitrogen": 29}, "nominal_atomic_percent": {"Si": 30.23, "Ta": 5.33, "O": 45.75, "N": 18.69}, "method": "One small cell of this glass, which a learned potential quenched from the melt. r²SCAN in the DFT code relaxed the atoms without spin, in a cell whose volume the potential had set, and HSE06 was run on the result. A gap lies between a cell's highest filled and lowest empty levels at Γ, so tail and defect states count. The formation energy is from the elements' crystals and O₂ and N₂ molecules, with no correction. The quench is many orders of magnitude faster than any real melt's, and the glass has no hydrogen or pores, so a deposited film may be denser or lighter. This composition may crystallise, unmix or lose nitrogen when it is really melted.", "check_against_measurements": "None of these values has been checked against measurements.", "atoms_in_the_cell": {"N": 15, "O": 36, "Si": 23, "Ta": 5}, "shows_crystalline_order": false, "formation_energy_ev_per_atom": -2.266, "r2scan_gap_ev": 2.91, "hse06_gap_ev": 3.863, "relaxation": {"converged": true, "steps": 11, "energy_change_ev": -0.226, "largest_force_left_ev_per_angstrom": 0.04}, "structure_from_the_learned_potential": {"cubic_cell_side_angstrom": 10.289, "positions_angstrom": {"N": [[3.762, 2.641, 5.323], [10.102, 9.126, 6.109], [6.629, 1.864, 0.848], [1.198, 0.035, 4.019], [5.263, 4.455, 0.146], [7.833, 9.05, 0.363], [2.546, 8.532, 2.893], [7.676, 7.75, 2.823], [8.174, 0.207, 2.591], [2.708, 9.351, 9.367], [2.584, 4.446, 0.156], [3.67, 1.784, 10.102], [7.585, 5.016, 1.773], [1.301, 1.792, 9.516], [7.486, 5.212, 4.291]], "O": [[3.922, 6.654, 8.948], [4.513, 7.588, 4.529], [3.127, 5.408, 6.157], [8.143, 2.632, 3.041], [9.177, 2.635, 8.473], [9.278, 1.291, 5.29], [4.378, 2.197, 2.73], [5.416, 8.887, 9.38], [9.666, 0.082, 9.229], [10.142, 8.818, 1.975], [10.158, 5.076, 8.529], [2.327, 8.431, 5.629], [3.417, 6.506, 1.102], [9.847, 4.654, 3.185], [7.712, 4.656, 9.343], [5.344, 8.733, 1.625], [3.979, 0.071, 4.422], [1.74, 5.611, 2.706], [0.963, 6.508, 0.111], [1.33, 1.477, 6.289], [6.42, 6.752, 0.07], [8.226, 4.502, 6.794], [7.481, 9.458, 5.286], [9.445, 7.644, 9.075], [1.144, 7.097, 7.546], [5.398, 6.073, 2.731], [6.007, 5.973, 6.453], [0.551, 6.65, 4.903], [6.091, 1.555, 4.581], [8.349, 7.079, 6.208], [4.263, 8.362, 7.226], [1.19, 4.117, 4.974], [1.752, 0.288, 1.315], [2.798, 3.525, 8.024], [7.87, 9.165, 7.817], [9.357, 1.986, 0.749]], "Si": [[2.398, 0.499, 10.098], [1.912, 5.699, 1.113], [7.036, 6.261, 2.934], [0.373, 0.421, 5.478], [0.763, 5.312, 4.001], [8.487, 8.896, 1.983], [0.893, 7.766, 6.071], [2.648, 9.446, 4.37], [6.295, 8.363, 0.314], [4.484, 1.633, 4.266], [8.437, 8.694, 6.369], [8.061, 1.642, 1.642], [7.534, 5.691, 5.918], [8.305, 4.266, 3.108], [3.951, 8.427, 8.831], [3.976, 5.501, 10.105], [0.332, 6.59, 8.878], [8.721, 9.077, 9.206], [9.925, 1.644, 9.541], [6.826, 5.182, 0.282], [1.205, 9.572, 2.428], [8.811, 4.199, 8.275], [2.504, 2.972, 9.518]], "Ta": [[2.313, 3.19, 6.198], [4.26, 7.611, 2.63], [4.983, 2.596, 0.972], [7.735, 0.768, 4.361], [4.314, 6.77, 6.227]]}}, "structure_relaxed_by_dft": {"cubic_cell_side_angstrom": 10.289, "positions_angstrom": {"N": [[3.859, 2.676, 5.422], [10.126, 9.129, 6.119], [6.542, 1.801, 0.839], [1.178, 0.015, 4.019], [5.284, 4.454, 0.206], [7.84, 9.066, 0.34], [2.563, 8.578, 2.843], [7.745, 7.704, 2.809], [8.157, 0.184, 2.589], [2.698, 9.298, 9.449], [2.591, 4.415, 0.2], [3.634, 1.752, 10.148], [7.614, 5.002, 1.781], [1.282, 1.78, 9.513], [7.454, 5.218, 4.281]], "O": [[3.929, 6.631, 9.042], [4.571, 7.681, 4.476], [3.189, 5.451, 6.173], [8.062, 2.594, 3.027], [9.208, 2.684, 8.445], [9.28, 1.285, 5.293], [4.35, 2.235, 2.781], [5.404, 8.863, 9.383], [9.64, 0.118, 9.128], [10.146, 8.827, 1.928], [10.143, 5.129, 8.513], [2.351, 8.405, 5.589], [3.403, 6.474, 1.169], [9.808, 4.509, 3.319], [7.708, 4.678, 9.332], [5.369, 8.748, 1.625], [3.93, 0.121, 4.468], [1.576, 5.665, 2.652], [0.991, 6.548, 0.069], [1.355, 1.504, 6.277], [6.459, 6.753, 0.129], [8.24, 4.503, 6.771], [7.527, 9.431, 5.253], [9.474, 7.7, 9.05], [1.163, 7.096, 7.516], [5.416, 6.103, 2.696], [6.029, 6.022, 6.436], [0.535, 6.627, 4.904], [6.092, 1.543, 4.624], [8.377, 7.069, 6.191], [4.206, 8.303, 7.272], [1.354, 4.117, 4.9], [1.706, 0.347, 1.332], [2.833, 3.503, 8.063], [7.837, 9.145, 7.785], [9.266, 1.958, 0.701]], "Si": [[2.376, 0.476, 10.12], [1.885, 5.695, 1.09], [7.046, 6.252, 2.914], [0.391, 0.446, 5.481], [0.739, 5.283, 4.007], [8.498, 8.872, 1.97], [0.91, 7.759, 6.045], [2.644, 9.444, 4.344], [6.309, 8.36, 0.298], [4.493, 1.657, 4.301], [8.466, 8.676, 6.363], [7.988, 1.607, 1.62], [7.54, 5.688, 5.903], [8.259, 4.221, 3.131], [3.925, 8.386, 8.878], [3.985, 5.465, 10.165], [0.349, 6.636, 8.852], [8.701, 9.109, 9.168], [9.905, 1.661, 9.509], [6.846, 5.177, 0.295], [1.194, 9.585, 2.42], [8.811, 4.236, 8.264], [2.5, 2.947, 9.535]], "Ta": [[2.375, 3.218, 6.221], [4.275, 7.625, 2.596], [4.926, 2.599, 0.995], [7.739, 0.755, 4.369], [4.348, 6.818, 6.156]]}}, "run_times": ["a learned potential's quench at 7 K/ps in LAMMPS, 4 melts to a run, 4 runs (397 to 402 atoms): 3,933 to 5,112 s each on 4 vCPUs (AMD EPYC).", "a learned potential's quench of 6 small cells in LAMMPS (76 atoms): 317 s on 4 vCPUs (AMD EPYC).", "r²SCAN relaxation, 6 runs (76 to 84 atoms): 29 to 123 s each on 16 vCPUs (AMD EPYC, Intel Xeon).", "r²SCAN single point, 6 runs (76 to 84 atoms): 6 to 18 s each on 16 vCPUs (AMD EPYC, Intel Xeon).", "HSE06 single point, 6 runs (76 to 84 atoms): 12 to 41 s each on 16 vCPUs (AMD EPYC, Intel Xeon)."]}